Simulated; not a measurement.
{"formula": "Ag3S2Br2", "space_group": "C2/m", "property": "orbital make-up of the electronic states", "method": {"name": "r²SCAN, with Löwdin's projections of the states", "program": "our DFT code", "known_error": "In our tests on 61 crystals, our DFT code and VASP agreed within 0.05 eV on a centre and 1 point on a share nine times in ten, but another choice of orbitals often changes a share by 10 to 60% of itself, and typically moves a centre by 0.1 eV, or by 0.3 for an early metal's d and 0.7 for a metal's p."}, "notes": ["Our DFT code projects the states on free atoms' orbitals, made orthogonal by Löwdin's method, and our own script averages over energy, so counts and shares are approximate.", "A shell's centre is the mean energy of the middle 80% of its filled states, over all its element's atoms, and its marks are the means around their 10% and 90% points. Its count includes its share of the bonds, so a formally empty shell has one too.", "Energies are from the Fermi level, and states are counted down to −12 eV, or −17 for S 3p and Br 4p. A shell may have gaps between its marks, so its centre is a mean and needn't be a level. Weight in a distant band can pull a mark far out, and the centre too.", "Densities of states are of both spins, and are converged to about 5%, except beside narrow peaks and in dips. Those at the Fermi level are averaged over about 0.1 eV, so beside a steep edge they take in its tail.", "The rest of the states lies in shells that aren't named, such as most elements' outer s, or in no orbital, as between the atoms. Most metals' empty p shells aren't projected on, so their neighbours' counts and shares take in part of that weight.", "These states are calculated without spin–orbit coupling, which would split Br 4p."], "structure": {"cell": {"a": 14.048, "b": 3.923, "c": 6.109, "beta": 108.4}, "sites": [["Ag", "2a", 0, 0, 0], ["Ag", "4i", 0.3232, 0, 0.3196], ["S", "4i", 0.0573, 0, 0.6507], ["Br", "4i", 0.3293, 0, 0.8031]], "relaxed_in": "r²SCAN", "starting_structure": "a guess, made by putting other elements into another crystal's structure, and relaxing or resizing it with learned potentials"}, "values": {"filled_shells": {"Ag 4d": {"electrons_per_atom": 9.8, "centre_eV": -3.47, "lower_mark_eV": -4.8, "upper_mark_eV": -2.0}, "S 3p": {"electrons_per_atom": 4.4, "centre_eV": -4.15, "lower_mark_eV": null, "upper_mark_eV": -0.7}, "Br 4p": {"electrons_per_atom": 5.6, "centre_eV": -3.16, "lower_mark_eV": -4.8, "upper_mark_eV": -1.2}}, "states_at_the_fermi_level_per_eV_per_atom": 0.31, "mean_states_per_eV_per_atom_in_ranges_from_the_fermi_level": {"−1.5 to 0 eV": 0.53, "−0.3 to 0 eV": 0.37, "0 to 0.3 eV": 0.26, "0 to 1.5 eV": 0.095}, "shares_at_the_fermi_level_percent": {"S 3p": 48, "Ag 4d": 26, "Br 4p": 19, "the rest": 7}, "states_at_the_fermi_level_per_eV_per_atom_of_its_element": {"Ag 4d": 0.19, "S 3p": 0.52, "Br 4p": 0.21}}, "ground_state": {"method": "r²SCAN", "program": "our DFT code", "energy_above_hull_meV_per_atom": 1, "magnetic_order": "none"}, "notes_on_the_results": {"notes": ["Part of S 3p lies far down, among the s bands, which pull its lower mark down to −7.3 eV, so that isn't given as a value.", "Within 1.5 eV of the Fermi level the density of states, per eV and atom and averaged over about 0.1 eV, is highest (0.77) at −1.30 eV. Unaveraged, it is under 0.002, as in a gap or a very light band, from about +0.78 to +1.68 eV."]}, "run_times": {"this_property": ["Our DFT code, r²SCAN single point with density of states (7 atoms, 600 k-points, 3,888-point k-mesh for the density of states): 60 s on 16 vCPUs (Intel Xeon)."]}}